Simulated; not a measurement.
{"material": "Pm-3m ZrRh₃(100) on P4₂/nmc HfO₂(001)", "family": "metals on semiconductors and insulators", "design": {"substrate": "HfO2 P4_2/nmc", "film": "ZrRh3", "fit": 1}, "method": "One abrupt interface between two stoichiometric slabs in vacuum, at 0 K, with the film strained to the substrate. Indices are on the axes of each space group's standard setting. Each crystal was relaxed beforehand in r²SCAN+rVV10 in VASP. The learned potential PET-MAD ranked its faces and endings, and with D3 chose the arrangement, and but for magnetic metals and some other magnets set the film's thinning and inner displacements and each slab's far face, which DFT holds as they are. r²SCAN+rVV10 in our DFT code (PAW, 480 eV, dipole correction) relaxed up to 6 Å on each side of the interface, and the same atoms of each slab alone, for up to three pairs of endings. The values are those of the pair with the highest work of separation less the cost of its two cuts, which is the potential's less what the bare slabs gain in DFT. Band edges are those of the unstrained bulk crystals in HSE06, plus any spin–orbit shift from r²SCAN in VASP, lined up by the atoms' potentials in each slab's middle, and followed to the interface along any field there.", "check_against_measurements": {"summary": "The barriers were compared with published measurements on 249 pairs, whatever face was measured and with a pair's two barriers related by its measured gap, and were 0.45 eV off for electrons and 0.53 for holes (root mean square), with the largest misses on wide gaps. Their differences between two substrates under one metal beat predicting none, though for electrons only narrowly without the gaps of over 5 eV, but those between two metals on one substrate didn't: they were 0.44 eV off against 0.38, though 70% of those measured at 0.2 eV or more had the right sign. The works were compared with those of 62 pairs, mostly from liquid drops on ceramics or glass and then raised by 28% (the median by which the solid metals' calculated surface energies exceed their liquids' measured surface tensions), and were 0.76 J/m² too high on average, most of all on nitrides, SiC and diamond, and their differences were worse than predicting none (1.04 against 0.54 J/m²). The dipole is unchecked. Where two metals' barriers were calculated to differ by 0.65 eV or more, the measured difference was typically a third of that, so a ranking of metals is the calculation's, and may not hold in real contacts. The 25 electron barriers that were calculated at 0.6 eV or less, with 1.5 eV or more for holes, were 0.5 eV too low on average. About a fifth of the library was added after this comparison: most of its magnets, ordered alloys and semimetals, every crystal of over 24 atoms, and those with Pr, Nd or a noble gas. Eleven electron barriers with those metals, seven of them Cr's, were then 0.77 eV off, or 0.43 without Cr on BN, which was 2.2 eV too low. Three more were stopped unfinished.", "properties": {"electron barrier": {"bar": "missed, with an error in a change of substrate of 0.63 eV, against a bar of 0.40 and 1.31 for predicting no change", "least_change_taken_as_resolved": "0.65 eV"}, "hole barrier": {"bar": "missed, with an error in a change of substrate of 0.80 eV, against a bar of 0.40 and 1.71 for predicting no change", "least_change_taken_as_resolved": "0.8 eV"}}, "failed": {"a barrier's change between two metals on one substrate": "an error of 0.44 eV, against a bar of 0.40 and 0.38 for predicting no change", "work of separation": "an error in a change of 1.04 J/m², against a bar of 0.45 and 0.54 for predicting no change"}}, "known_limit": "Against measurements of liquid metals on crystals with a gap, this method's works of separation did worse than predicting no change. They are those of ideal, clean faces, and can be many times the measured ones, above all on diamond, SiC and nitrides.", "warnings": ["Nothing tests how far the two crystals would react in time, or whether this interface could be grown. Other faces, endings or oxygen contents can give very different values."], "caution": "Some of these results are doubtful; see the notes after them.", "substrate": {"formula": "HfO2", "space_group": "P4_2/nmc", "lattice_lengths_A": [3.564, 3.564, 5.152], "face": "(001)", "cells_in_the_ending": 1, "outer_planes_before_relaxing": "O, Hf at 1.0 Å, O at 2.1 Å, O at 2.6 Å", "on_the_relaxed_bare_face": "each element's outermost atom lies at a depth of 0.0 Å for O and 0.9 Å for Hf", "hse06_gap_eV": 6.3, "r2scan_rvv10_gap_without_spin_orbit_coupling_eV": 5.16, "spin_orbit_coupling_included": true, "bare_ionisation_energy_eV": 9.08, "bare_electron_affinity_eV": 2.77}, "film": {"formula": "ZrRh3", "space_group": "Pm-3m", "lattice_lengths_A": [3.922, 3.922, 3.922], "face": "(100)", "cells_in_the_ending": 1, "outer_planes_before_relaxing": "ZrRh, Rh₂ at 2.0 Å", "on_the_relaxed_bare_face": "each element's outermost atom lies at a depth of 0.0 Å for Rh and 0.1 Å for Zr", "note": "The lattice lengths are the unstrained crystal's, and the bare levels the strained film's.", "bare_work_function_eV": 4.51}, "fit": "4 cells of ZrRh₃(100) on 5 of HfO₂(001), with [001] along [120], in 63.5 Å² and 153 atoms; the film is strained by +1.6% and +1.6% in the plane and −1.5% along its normal", "values": {"electron_barrier_eV": 1.26, "hole_barrier_eV": 5.05, "work_of_separation_J_per_m2": 2.24, "shortest_distance_across_A": 2.07, "interface_dipole_eV": 0.48}, "standard_errors": {}, "definitions": {"electron_barrier_eV": "The substrate's conduction edge less the Fermi level.", "hole_barrier_eV": "The Fermi level less the substrate's valence edge.", "work_of_separation_J_per_m2": "The energy to part the interface into two relaxed slabs, with the film still strained.", "shortest_distance_across_A": "The shortest distance between an atom of the substrate and one of the film.", "interface_dipole_eV": "How far joining raises the film's levels against the substrate's, from where a common vacuum level puts them."}, "search": ["the learned potential PET-MAD, with D3's dispersion, relaxed 32 placings of 2 pairs of endings, and has a work of separation of 2.35 J/m² for this one", "HfO₂ ends, before relaxing and in one cell of its face, in O, Hf at 1.0 Å, O at 2.1 Å, O at 2.6 Å", "ZrRh₃ ends, before relaxing and in one cell of its face, in ZrRh, Rh₂ at 2.0 Å"], "other_endings": ["in the same DFT with ZrRh₃ ending in Rh₂, ZrRh at 2.0 Å, which ranks 0.63 J/m² behind: electron barrier 2.09 eV, hole barrier 4.22 eV, dipole −0.06 eV and work of separation 1.61 J/m², with a bare work function of 4.80 eV for ZrRh₃ and Rh–O nearest across (its joined cell's furthest atom, of O, moved 0.45 Å)"], "bonding": "shortest distance across 2.07 Å (Zr–O, the film's atom first); contacts within 1.17 times their covalent radii and 0.7 Å of both atoms' shortest: Zr–O 9.4 per nm² at 2.07–2.30 Å, Rh–O 6.3 per nm² at 2.20–2.27 Å, Rh–Hf 6.3 per nm² at 2.68–2.86 Å", "structure": {"cell_A": [[3.564, 7.128, 0.0], [-7.128, 3.564, 0.0], [0.0, 0.0, 43.2]], "symbols": "O Hf O O Hf O O Hf O O Hf O O Hf O O Hf O O Hf O O Hf O O Hf O O Hf O O Hf O O Hf O O Hf O O Hf O O Hf O O Hf O O Hf O O Hf O O Hf O O Hf O O Hf O O Hf O O Hf O O Hf O O Hf O O Hf O O Hf O O Hf O O Hf O O Hf O O Hf O O Hf O O Hf O O Hf O O Hf O Rh Rh Zr Rh Rh Rh Zr Rh Rh Rh Zr Rh Rh Rh Zr Rh Rh Rh Zr Rh Rh Rh Zr Rh Rh Rh Zr Rh Rh Rh Zr Rh Rh Rh Zr Rh Rh Rh Zr Rh Rh Rh Zr Rh Rh Rh Zr Rh", "substrate_atoms": 105, "positions_from_the_learned_potential_A": [[-1.81, 3.57, 7.21], [-1.8, 5.35, 8.16], [-3.59, 5.36, 9.09], [-1.8, 3.57, 9.82], [-3.59, 3.56, 10.79], [-3.57, 5.35, 11.79], [-1.78, 3.56, 12.39], [-1.78, 5.35, 13.4], [-3.56, 5.35, 14.44], [-1.78, 3.56, 14.94], [-3.56, 3.56, 15.98], [-3.56, 5.35, 17.02], [-1.78, 3.56, 17.52], [-1.78, 5.35, 18.56], [-3.55, 5.29, 19.64], [-1.79, 3.53, 20.28], [-3.65, 3.53, 21.04], [-3.4, 5.26, 22.26], [-1.74, 3.55, 24.33], [-1.85, 5.53, 23.97], [-3.87, 5.67, 24.82], [-1.81, 7.14, 7.21], [-1.8, 8.92, 8.16], [-3.59, 8.92, 9.09], [-1.8, 7.14, 9.82], [-3.59, 7.13, 10.79], [-3.57, 8.91, 11.79], [-1.78, 7.13, 12.39], [-1.78, 8.91, 13.4], [-3.56, 8.91, 14.44], [-1.78, 7.13, 14.94], [-3.56, 7.13, 15.98], [-3.56, 8.91, 17.02], [-1.78, 7.13, 17.52], [-1.78, 8.91, 18.56], [-3.56, 8.89, 19.6], [-1.74, 7.09, 20.17], [-3.51, 7.13, 21.12], [-3.73, 8.9, 22.07], [-1.75, 7.26, 22.8], [-1.61, 9.0, 23.83], [-3.49, 8.94, 24.53], [-5.37, 3.57, 7.21], [-5.37, 5.35, 8.16], [-0.02, 1.79, 9.09], [-5.37, 3.57, 9.82], [3.54, 7.13, 10.79], [-0.0, 1.78, 11.79], [-5.34, 3.56, 12.39], [-5.35, 5.35, 13.4], [0.0, 1.78, 14.44], [-5.35, 3.56, 14.94], [0.0, 0.0, 15.98], [0.0, 1.78, 17.02], [-5.35, 3.56, 17.52], [-5.35, 5.35, 18.56], [-0.01, 1.8, 19.64], [-5.42, 3.58, 20.08], [3.51, 7.11, 21.12], [-0.16, 1.82, 22.27], [-5.37, 3.51, 22.61], [-5.31, 5.32, 23.47], [0.41, 1.44, 24.85], [1.76, 3.57, 7.21], [1.76, 5.35, 8.16], [-0.02, 5.36, 9.09], [1.76, 3.57, 9.82], [-0.02, 3.56, 10.79], [-0.0, 5.35, 11.79], [-5.34, 7.13, 12.39], [1.78, 5.35, 13.4], [-0.0, 5.35, 14.44], [1.78, 3.56, 14.94], [0.0, 3.56, 15.98], [-0.0, 5.35, 17.02], [1.78, 3.56, 17.52], [1.78, 5.35, 18.56], [0.02, 5.26, 19.64], [-5.28, 7.07, 20.09], [0.08, 3.58, 21.06], [-0.26, 5.24, 22.24], [1.74, 3.55, 22.63], [1.8, 5.25, 23.75], [0.09, 5.65, 24.79], [1.76, 7.14, 7.21], [-1.8, 1.79, 8.16], [-0.02, 8.92, 9.09], [1.76, 7.14, 9.82], [-0.02, 7.13, 10.79], [-0.0, 8.91, 11.79], [1.78, 7.13, 12.39], [-1.78, 1.78, 13.4], [-3.56, 1.78, 14.44], [1.78, 7.13, 14.94], [0.0, 7.13, 15.98], [-3.56, 1.78, 17.02], [1.78, 7.13, 17.52], [-1.78, 1.78, 18.56], [-3.58, 1.81, 19.66], [1.73, 7.12, 20.16], [-0.0, 7.14, 21.29], [-3.37, 1.9, 22.28], [1.67, 7.04, 22.82], [-1.59, 1.58, 24.01], [0.06, 8.55, 24.84], [-6.17, 3.55, 35.99], [-1.72, 8.0, 35.99], [-3.5, 8.89, 34.19], [-4.39, 2.65, 34.21], [-6.17, 3.55, 32.26], [-1.72, 8.0, 32.26], [-3.5, 8.89, 30.36], [-4.38, 2.64, 30.35], [-6.13, 3.54, 28.42], [-1.7, 7.96, 28.42], [-3.51, 8.9, 26.61], [-4.45, 2.63, 26.51], [-4.39, 7.11, 35.99], [-3.5, 4.43, 35.99], [-5.28, 5.33, 34.19], [-2.61, 6.22, 34.21], [-4.39, 7.11, 32.26], [-3.5, 4.44, 32.26], [-5.28, 5.33, 30.37], [-2.62, 6.22, 30.34], [-4.44, 7.12, 28.42], [-3.5, 4.42, 28.42], [-5.27, 5.31, 26.58], [-2.55, 6.24, 26.5], [-2.61, 1.76, 35.99], [1.85, 6.22, 35.99], [0.06, 7.11, 34.19], [-0.83, 0.87, 34.21], [-2.61, 1.76, 32.26], [1.84, 6.22, 32.26], [0.06, 7.11, 30.37], [-0.82, 0.87, 30.34], [-2.59, 1.75, 28.41], [1.83, 6.25, 28.43], [0.07, 7.08, 26.44], [-0.89, 0.88, 26.53], [-0.82, 5.33, 35.99], [0.06, 2.65, 35.99], [-1.72, 3.55, 34.19], [0.95, 4.44, 34.21], [-0.83, 5.33, 32.26], [0.06, 2.65, 32.26], [-1.72, 3.54, 30.36], [0.94, 4.45, 30.35], [-0.84, 5.34, 28.42], [0.07, 2.67, 28.41], [-1.72, 3.56, 26.61], [1.01, 4.46, 26.5]], "relaxed_positions_A": [[-1.81, 3.57, 7.21], [-1.8, 5.35, 8.16], [-3.59, 5.36, 9.09], [-1.8, 3.57, 9.82], [-3.59, 3.56, 10.79], [-3.57, 5.35, 11.79], [-1.78, 3.56, 12.39], [-1.78, 5.35, 13.4], [-3.56, 5.35, 14.44], [-1.78, 3.56, 14.94], [-3.56, 3.56, 15.98], [-3.56, 5.35, 17.02], [-1.78, 3.56, 17.52], [-1.78, 5.35, 18.56], [-3.54, 5.29, 19.59], [-1.78, 3.55, 20.28], [-3.66, 3.53, 21.06], [-3.41, 5.26, 22.23], [-1.77, 3.55, 24.32], [-1.92, 5.53, 24.02], [-3.9, 5.66, 24.82], [-1.81, 7.14, 7.21], [-1.8, 8.92, 8.16], [-3.59, 8.92, 9.09], [-1.8, 7.14, 9.82], [-3.59, 7.13, 10.79], [-3.57, 8.91, 11.79], [-1.78, 7.13, 12.39], [-1.78, 8.91, 13.4], [-3.56, 8.91, 14.44], [-1.78, 7.13, 14.94], [-3.56, 7.13, 15.98], [-3.56, 8.91, 17.02], [-1.78, 7.13, 17.52], [-1.78, 8.91, 18.56], [-3.56, 8.91, 19.55], [-1.7, 7.11, 20.14], [-3.48, 7.11, 21.16], [-3.59, 8.9, 22.02], [-1.73, 7.21, 22.79], [-1.67, 9.01, 23.8], [-3.55, 8.91, 24.5], [-5.37, 3.57, 7.21], [-5.37, 5.35, 8.16], [-0.02, 1.79, 9.09], [-5.37, 3.57, 9.82], [3.54, 7.13, 10.79], [-0.0, 1.78, 11.79], [-5.34, 3.56, 12.39], [-5.35, 5.35, 13.4], [0.0, 1.78, 14.44], [-5.35, 3.56, 14.94], [0.0, 0.0, 15.98], [0.0, 1.78, 17.02], [-5.35, 3.56, 17.52], [-5.35, 5.35, 18.56], [-0.02, 1.82, 19.59], [-5.44, 3.61, 20.08], [3.48, 7.12, 21.16], [-0.14, 1.85, 22.23], [-5.36, 3.54, 22.6], [-5.33, 5.33, 23.49], [0.36, 1.46, 24.82], [1.76, 3.57, 7.21], [1.76, 5.35, 8.16], [-0.02, 5.36, 9.09], [1.76, 3.57, 9.82], [-0.02, 3.56, 10.79], [-0.0, 5.35, 11.79], [-5.34, 7.13, 12.39], [1.78, 5.35, 13.4], [0.0, 5.35, 14.44], [1.78, 3.56, 14.94], [0.0, 3.56, 15.98], [0.0, 5.35, 17.02], [1.78, 3.56, 17.52], [1.78, 5.35, 18.56], [0.02, 5.22, 19.58], [-5.26, 7.07, 20.08], [0.1, 3.58, 21.06], [-0.16, 5.23, 22.22], [1.8, 3.56, 22.6], [1.72, 5.23, 23.79], [0.01, 5.69, 24.78], [1.76, 7.14, 7.21], [-1.8, 1.79, 8.16], [-0.02, 8.92, 9.09], [1.76, 7.14, 9.82], [-0.02, 7.13, 10.79], [-0.0, 8.91, 11.79], [1.78, 7.13, 12.39], [-1.78, 1.78, 13.4], [-3.56, 1.78, 14.44], [1.78, 7.13, 14.94], [0.0, 7.13, 15.98], [-3.56, 1.78, 17.02], [1.78, 7.13, 17.52], [-1.78, 1.78, 18.56], [-3.58, 1.89, 19.58], [1.7, 7.13, 20.14], [0.0, 7.12, 21.36], [-3.41, 1.88, 22.22], [1.73, 7.03, 22.79], [-1.61, 1.58, 24.03], [0.02, 8.53, 24.78], [-6.22, 3.55, 35.95], [-1.76, 8.01, 35.96], [-3.55, 8.9, 34.15], [-4.44, 2.66, 34.18], [-6.22, 3.55, 32.23], [-1.76, 8.01, 32.23], [-3.55, 8.9, 30.28], [-4.43, 2.66, 30.36], [-6.15, 3.54, 28.37], [-1.74, 7.97, 28.37], [-3.55, 8.9, 26.57], [-4.49, 2.63, 26.44], [-4.43, 7.12, 35.95], [-3.54, 4.44, 35.96], [-5.33, 5.34, 34.15], [-2.65, 6.23, 34.18], [-4.44, 7.12, 32.23], [-3.55, 4.44, 32.23], [-5.33, 5.34, 30.29], [-2.65, 6.23, 30.34], [-4.5, 7.14, 28.36], [-3.55, 4.43, 28.38], [-5.33, 5.33, 26.57], [-2.62, 6.25, 26.51], [-2.65, 1.77, 35.95], [1.8, 6.22, 35.96], [0.02, 7.12, 34.15], [-0.87, 0.88, 34.18], [-2.65, 1.77, 32.23], [1.8, 6.23, 32.23], [0.02, 7.12, 30.3], [-0.87, 0.88, 30.34], [-2.65, 1.76, 28.39], [1.78, 6.26, 28.38], [0.02, 7.11, 26.43], [-0.91, 0.86, 26.51], [-0.87, 5.34, 35.95], [0.02, 2.66, 35.96], [-1.76, 3.56, 34.15], [0.91, 4.44, 34.18], [-0.87, 5.34, 32.23], [0.02, 2.66, 32.23], [-1.76, 3.55, 30.3], [0.9, 4.44, 30.36], [-0.88, 5.34, 28.39], [0.02, 2.68, 28.38], [-1.76, 3.56, 26.62], [0.96, 4.48, 26.44]], "largest_force_eV_per_A": 0.042}, "notes_on_the_results": {"warnings": ["The joined cell has rearranged, moving an atom of O in HfO₂ by 1.7 Å, and another search could end elsewhere.", "The crystals have begun to react or mix, and the values include that. These atoms have lost at least half of their shortest bonds to their own crystal, and are bonded to the other: 1 O of HfO₂ (from Hf to Zr)."]}, "run_times": ["structure search with the learned potential PET-MAD and D3 (153 atoms): 304 s on 16 vCPUs (Intel Xeon).", "r²SCAN+rVV10 potentials and edges of a bulk crystal in our DFT code (6 atoms): 4 s on 16 vCPUs (AMD EPYC).", "HSE06 band edges of a bulk crystal in our DFT code (6 atoms): 7 s on 16 vCPUs (AMD EPYC).", "r²SCAN+rVV10 relaxation of a slab in our DFT code, 5 runs (48 to 153 atoms): 26 to 782 s each on 16 vCPUs (AMD EPYC).", "r²SCAN+rVV10 single point of a slab in our DFT code, 5 runs (48 to 153 atoms): 20 to 401 s each on 16 vCPUs (AMD EPYC)."]}